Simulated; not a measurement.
{"property": "local vibrational modes of a defect", "host": "monoclinic HfO₂", "formula": "HfO2", "defect": "Si on a site of Hf paired with an interstitial O", "symbol": "Si_Hf–O_i", "charge": "+1", "space_group_of_the_host": "P2_1/c", "series": ["Local modes of an interstitial O paired with another defect, in monoclinic HfO₂", "Local modes of Si_Hf–O_i in monoclinic HfO₂, by charge", "Local modes of Si_Hf–O_i(+1) across hosts"], "method": "Every value is calculated by DFT, and not measured, in the plane-wave PAW program VASP 6.6.1, and is in the meta-GGA r²SCAN unless it's under another method's name. The cell has 96 sites, on the lattice of r²SCAN in our DFT code, with one mean-value k-point, a cutoff of 500 eV and the PAW files Hf_sv_GW, O_GW_new and Si. Its charge has a uniform background, and its forces no correction for that. Each run began with a rough one in PBEsol, from neutral atoms, whose mismatch in charge can set off a BRMIX warning there. The form and spin that it starts from were the lowest at this charge in HSE06, in a search of many sites, shapes and spins in our DFT code, on an earlier build, in which this charge is stable for some Fermi levels. That leaves out states whose carrier spreads into the host's bands. Such a search misses a lower form in about 4% of cases. r²SCAN relaxed that start, and moved each light atom (O#2 and Si#1) by ±0.02 Å along three axes. The other force constants began as the perfect supercell's in r²SCAN, with guessed springs for new bonds. Those that a local mode needs were then calculated, by further moves along it, until at least 95% of it lay along calculated moves. That analysis is by our own code. To compare methods, the screened hybrid HSE06 and the GGAs PBEsol and RPBE were each set to relax the defect in that cell, and to move it there along the highest of those modes, up to three (only the highest of a degenerate set), allowing for a small change in their shape. All keep that one lattice. Each method's own would change its values. There is no dispersion term, spin–orbit coupling, temperature or zero-point expansion of the lattice.", "lab_check": "For modes of heavier atoms, r²SCAN passed a check against 45 measured lines in semiconductors, with none in an oxide. It found no mode for one. Its harmonic values of the rest were 2.0% off on average and 9% at worst, and its changes between defects in one host were 8% off, with the right sign in 269 of the 270 that were over 3%. HSE06 was about 2% off, and PBEsol and RPBE 3 to 4% too low. Over both H and heavier atoms, 45 isotope shifts were 4.6% off. Most of the measured lines were read in abstracts, reviews and tables, and no mode in a gap of the host's bands was among them.", "known_error": "In 95 defects in oxides, nitrides and other crystals with wide gaps, a cell of about twice this size changed local modes by 0.5% on average and 2.6% at most, but for one that relaxed otherwise. A 2×2×2 k-mesh changed those of about 120 defects by 0.2% on average and 3% at most. Harder PAW files at 950 eV changed 115 defects' modes by 0.5% on average and 7% at most. Moving every atom changed three defects' by at most 0.2%. A mode near a band's edge can count as local in one cell and not in another, and one can be missed if it's weakly localised, above all in a gap, or if it lies mostly on a displaced neighbour. Under 1,000 cm⁻¹ HSE06's values, which come from its forces, are now and then rough. ", "definitions": "A local mode here lies outside the perfect crystal's phonon bands (over 1% above their top, or in a gap and 2.5% clear of them), and has at least 30% of its kinetic energy on the light atoms and their neighbours. The defect's other atoms may have modes of their own, which are given apart, and only where they were calculated and lie over 2% above the bands. The point group is that of the atoms within about 3 Å of the defect, to 0.05 Å. Modes that it makes degenerate are given as one, at their mean, since the cell's shape and its k-points can split them, and can lower the point group too. Wavenumbers are harmonic unless they're called anharmonic, and are for each element's commonest isotope. Whether a mode shows in infrared absorption or Raman scattering isn't calculated. A light atom's force constants and own wavenumbers are with every other atom held, along its three principal axes, and aren't lines of a spectrum. Its quartiles are those of the wavenumbers among which its kinetic energy along that axis is shared once all atoms move. Inside the host's bands these are rough, since they rest mostly on the perfect crystal's force constants, and are no sharp lines. A small v is a vacancy.", "structure_in_r²SCAN": {"shape": "One Si lies 0.60 Å from a 7-fold site of Hf, with 6 O at 1.73 to 1.88 Å. One O lies 0.98 Å from a 3-fold site of O, with 1 O at 1.35 Å, 1 Si at 1.82 Å and 1 Hf at 2.64 Å. Those two atoms are 1.82 Å apart.", "point_group": "C1", "atoms_Å": {"Si#1": "0.000 0.000 0.000", "O#2": "0.990 0.993 -1.155", "O#3": "1.058 2.301 -0.811", "O#4": "-0.946 -1.145 0.885", "O#5": "1.566 -0.853 0.015", "O#6": "0.731 0.874 1.409", "O#7": "-0.637 -0.815 -1.519", "O#8": "-1.334 1.278 0.346", "Hf#9": "0.477 2.653 -3.146"}, "largest_force_left_eV/Å": 0.009}, "electrons_in_r²SCAN": {"net_spin_μB": 1, "moments_in_the_atoms'_spheres_μB": {"O#2": 0.44, "O#3": 0.23, "O#5": 0.14}, "least_gap_within_one_spin_at_the_k_point_eV": 1.0, "energies_of_other_net_spins_above_it_unrelaxed_eV": {"3 μB": 4.76}}, "top_of_the_host's_phonon_bands_in_r²SCAN": "820 cm⁻¹, from the force constants of a perfect cell of 144 sites. Those lack the long-range field of the longest longitudinal optical waves, which may lie higher, or in a gap. Without that field a gap among the optical bands can also close, and a mode in it then isn't listed.", "local_modes": [{"r²SCAN_wavenumber_cm⁻¹": 1056, "degeneracy": 1, "lies": "29% above the host's phonon bands", "motion": "It mainly stretches O#3–O#2.", "shares_of_its_kinetic_energy": {"O#2": 0.49, "O#3": 0.49}, "moves_for_a_longest_of_1": {"Si#1": "0.04 -0.06 -0.01", "O#2": "-0.09 -0.98 -0.19", "O#3": "0.09 0.96 0.26", "O#6": "-0.03 0.05 -0.02", "O#7": "0.02 0.05 0.01"}, "changes_of_bonds_with_those_moves": {"O#2–O#3": 1.99, "Si#1–O#2": -0.46, "O#2–Hf#9": 0.46}, "isotopes_in_r²SCAN": [{"change": "¹⁸O in place of ¹⁶O at O#2", "wavenumber_cm⁻¹": 1027, "shift_cm⁻¹": -29.1}, {"change": "¹⁸O in place of ¹⁶O at O#3", "wavenumber_cm⁻¹": 1027, "shift_cm⁻¹": -28.8}], "by_method_cm⁻¹": {"r²SCAN": 1056, "HSE06": 1236, "PBEsol": 1030, "RPBE": 1002}, "methods'_range_as_%_of_their_mean": 21.7}], "light_atoms_in_r²SCAN": [{"atom": "O#2", "neighbours_Å": {"O#3": 1.354, "Si#1": 1.817, "Hf#9": 2.642}, "principal_axes": [{"axis": "0.11 0.98 0.15", "force_constant_eV/Å²": 35.3, "own_wavenumber_cm⁻¹": 775, "quartiles_cm⁻¹": [230, 690, 1060]}, {"axis": "0.43 0.09 -0.90", "force_constant_eV/Å²": 15.1, "own_wavenumber_cm⁻¹": 506, "quartiles_cm⁻¹": [410, 520, 580]}, {"axis": "0.89 -0.17 0.42", "force_constant_eV/Å²": 4.17, "own_wavenumber_cm⁻¹": 266, "quartiles_cm⁻¹": [200, 230, 290]}]}, {"atom": "Si#1", "neighbours_Å": {"O#4": 1.729, "O#5": 1.783, "O#6": 1.812, "O#2": 1.817, "O#7": 1.838, "O#8": 1.879}, "principal_axes": [{"axis": "-0.68 -0.57 0.47", "force_constant_eV/Å²": 34.8, "own_wavenumber_cm⁻¹": 581, "quartiles_cm⁻¹": [440, 580, 720]}, {"axis": "0.29 0.38 0.88", "force_constant_eV/Å²": 20.6, "own_wavenumber_cm⁻¹": 448, "quartiles_cm⁻¹": [350, 420, 500]}, {"axis": "-0.67 0.73 -0.09", "force_constant_eV/Å²": 18.4, "own_wavenumber_cm⁻¹": 423, "quartiles_cm⁻¹": [330, 370, 430]}]}], "bonds_by_method_Å": {"O#2–O#3": {"r²SCAN": 1.354, "HSE06": 1.309, "PBEsol": 1.364, "RPBE": 1.377}, "mean from Si#1 to O#4 and O#5": {"r²SCAN": 1.756, "HSE06": 1.753, "PBEsol": 1.768, "RPBE": 1.76}}, "host_crystal": {"primitive_cell_Å": ["5.1136 0.0000 -0.0068", "0.0000 5.1816 0.0000", "-0.8647 0.0000 5.2237"], "supercell_matrices": {"96 sites": [[0, 0, -2], [2, 0, 1], [-1, -2, 0]]}}, "run_times": ["r²SCAN relaxation, force constants and local modes, in VASP, in the small cell (97 atoms): 4,560 s on 32 vCPUs (AMD EPYC).", "HSE06 relaxation and displacements, in VASP, in the small cell (97 atoms): 7,709 s on 32 vCPUs (AMD EPYC).", "PBEsol relaxation and displacements, in VASP, in the small cell (97 atoms): 1,824 s on 32 vCPUs (AMD EPYC).", "RPBE relaxation and displacements, in VASP, in the small cell (97 atoms): 2,826 s on 32 vCPUs (Intel Xeon).", "r²SCAN single point at another spin, in VASP, in the small cell (97 atoms): 291 s on 32 vCPUs (AMD EPYC)."]}